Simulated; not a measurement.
{"formula": "Ag3Ga2AlSe6", "space_group": "I-4", "property": "Raman spectrum", "method": {"name": "harmonic modes at Γ, from force constants, Born charges and Raman tensors by perturbation theory in r²SCAN, with Placzek's formula for a powder's areas at 532 nm and 300 K, off resonance", "program": "The DFT code, with our own scripts for the modes, their symmetries and their areas", "known_error": "In our tests on 40 insulators, half of 110 measured Raman lines were met within 1.4%, and nine in ten within 7%; the line of largest area was the one that is measured strongest in 8 of 10 crystals (whose spectra we took from memory), and no efficiency was set against a measured one."}, "notes": ["Strongest means of largest area. Widths aren't calculated, and a narrow line may stand taller.", "Only a few kinds of bond are examined in naming a mode's motion, so it may also stretch others.", "Polar modes are given at their transverse frequencies, with only the Raman area that is scattered within about 15 cm⁻¹ of those. Their longitudinal and oblique waves scatter at other frequencies, and are left out of the lines, the total and the shares.", "The remaining notes are on the crystal's structure and ground state.", "r²SCAN puts Cu's and Ag's filled d levels too high, so such a compound's gap is typically 0.6 to 1.1 eV too narrow, and can close."], "caution": "Some of these results are doubtful; see the notes after them.", "values": {"lines_allowed_by_symmetry": 49, "strongest_line_cm-1": 173, "strongest_line_percent_of_area": 61, "strongest_line_efficiency_1e-9_per_cm_per_sr": 4300, "total_efficiency_1e-9_per_cm_per_sr": 7000, "lines": [{"frequency_cm-1": 24, "symmetry": "E", "area_percent_of_strongest": null, "kinetic_energy_and_motion": "Ag 66%, Se 32%"}, {"frequency_cm-1": 25, "symmetry": "E", "area_percent_of_strongest": null, "kinetic_energy_and_motion": "Ag 65%, Se 33%"}, {"frequency_cm-1": 26, "symmetry": "E", "area_percent_of_strongest": null, "kinetic_energy_and_motion": "Ag 66%, Se 30%"}, {"frequency_cm-1": 42, "symmetry": "E", "area_percent_of_strongest": null, "kinetic_energy_and_motion": "Ag 51%, Se 34%"}, {"frequency_cm-1": 43, "symmetry": "E", "area_percent_of_strongest": null, "kinetic_energy_and_motion": "Ag 52%, Se 35%"}, {"frequency_cm-1": 44, "symmetry": "B", "area_percent_of_strongest": null, "kinetic_energy_and_motion": "Ag 81%, Se 17%"}, {"frequency_cm-1": 45, "symmetry": "A", "area_percent_of_strongest": null, "kinetic_energy_and_motion": "Ag 82%, Se 16%"}, {"frequency_cm-1": 49, "symmetry": "B", "area_percent_of_strongest": null, "kinetic_energy_and_motion": "Ag 80%"}, {"frequency_cm-1": 49, "symmetry": "A", "area_percent_of_strongest": null, "kinetic_energy_and_motion": "Ag 82%"}, {"frequency_cm-1": 54, "symmetry": "B", "area_percent_of_strongest": 3, "kinetic_energy_and_motion": "Ag 77%"}, {"frequency_cm-1": 57, "symmetry": "B", "area_percent_of_strongest": 10, "kinetic_energy_and_motion": "Ag 59%, Se 22%, Ga 15%"}, {"frequency_cm-1": 74, "symmetry": "E", "area_percent_of_strongest": "<1", "kinetic_energy_and_motion": "Ga 44%, Se 37%, Ag 17%"}, {"frequency_cm-1": 80, "symmetry": "B", "area_percent_of_strongest": "<1", "kinetic_energy_and_motion": "Se 57%, Ga 38%"}, {"frequency_cm-1": 81, "symmetry": "E", "area_percent_of_strongest": "<1", "kinetic_energy_and_motion": "Se 45%, Ga 27%, Ag 18%"}, {"frequency_cm-1": 83, "symmetry": "A", "area_percent_of_strongest": 1, "kinetic_energy_and_motion": "Se 62%, Ga 29%"}, {"frequency_cm-1": 86, "symmetry": "E", "area_percent_of_strongest": 4, "kinetic_energy_and_motion": "Ag 40%, Se 33%, Ga 20%"}, {"frequency_cm-1": 131, "symmetry": "E", "area_percent_of_strongest": 4, "kinetic_energy_and_motion": "Se 39%, Ag 37%, Ga 24%"}, {"frequency_cm-1": 134, "symmetry": "B", "area_percent_of_strongest": "<1", "kinetic_energy_and_motion": "Se 57%, Ga 33%"}, {"frequency_cm-1": 137, "symmetry": "E", "area_percent_of_strongest": "<1", "kinetic_energy_and_motion": "Se 54%, Ag 33%"}, {"frequency_cm-1": 138, "symmetry": "E", "area_percent_of_strongest": 10, "kinetic_energy_and_motion": "Se 52%, Ag 30%"}, {"frequency_cm-1": 141, "symmetry": "A", "area_percent_of_strongest": "<1", "kinetic_energy_and_motion": "Se 75%"}, {"frequency_cm-1": 147, "symmetry": "B", "area_percent_of_strongest": 7, "kinetic_energy_and_motion": "Se 70%, Ag 17%"}, {"frequency_cm-1": 149, "symmetry": "B", "area_percent_of_strongest": "<1", "kinetic_energy_and_motion": "Se 87%"}, {"frequency_cm-1": 150, "symmetry": "A", "area_percent_of_strongest": "<1", "kinetic_energy_and_motion": "Se 90%"}, {"frequency_cm-1": 151, "symmetry": "E", "area_percent_of_strongest": "<1", "kinetic_energy_and_motion": "Se 69%, Ag 30%"}, {"frequency_cm-1": 151, "symmetry": "A", "area_percent_of_strongest": "<1", "kinetic_energy_and_motion": "Se 97%"}, {"frequency_cm-1": 151, "symmetry": "E", "area_percent_of_strongest": 2, "kinetic_energy_and_motion": "Se 69%, Ag 30%"}, {"frequency_cm-1": 152, "symmetry": "B", "area_percent_of_strongest": 1, "kinetic_energy_and_motion": "Se 80%, Ag 17%"}, {"frequency_cm-1": 153, "symmetry": "E", "area_percent_of_strongest": 12, "kinetic_energy_and_motion": "Se 70%, Ag 29%"}, {"frequency_cm-1": 154, "symmetry": "A", "area_percent_of_strongest": "<1", "kinetic_energy_and_motion": "Se 82%, Ag 16%"}, {"frequency_cm-1": 161, "symmetry": "B", "area_percent_of_strongest": 2, "kinetic_energy_and_motion": "Se 73%"}, {"frequency_cm-1": 173, "symmetry": "A", "area_percent_of_strongest": 100, "kinetic_energy_and_motion": "Se 100%"}, {"frequency_cm-1": 182, "symmetry": "A", "area_percent_of_strongest": "<1", "kinetic_energy_and_motion": "Se 98%"}, {"frequency_cm-1": 183, "symmetry": "B", "area_percent_of_strongest": "<1", "kinetic_energy_and_motion": "Se 98%"}, {"frequency_cm-1": 195, "symmetry": "A", "area_percent_of_strongest": "<1", "kinetic_energy_and_motion": "Se 97%"}, {"frequency_cm-1": 198, "symmetry": "B", "area_percent_of_strongest": "<1", "kinetic_energy_and_motion": "Se 95%"}, {"frequency_cm-1": 208, "symmetry": "A", "area_percent_of_strongest": 2, "kinetic_energy_and_motion": "Se 100%"}, {"frequency_cm-1": 237, "symmetry": "B", "area_percent_of_strongest": "<1", "kinetic_energy_and_motion": "Ga 53%, Se 46%; stretches Ga–Se"}, {"frequency_cm-1": 237, "symmetry": "E", "area_percent_of_strongest": "<1", "kinetic_energy_and_motion": "Se 51%, Ga 49%; stretches Ga–Se"}, {"frequency_cm-1": 240, "symmetry": "E", "area_percent_of_strongest": "<1", "kinetic_energy_and_motion": "Se 52%, Ga 48%; stretches Ga–Se"}, {"frequency_cm-1": 242, "symmetry": "E", "area_percent_of_strongest": "<1", "kinetic_energy_and_motion": "Ga 52%, Se 48%; stretches Ga–Se"}, {"frequency_cm-1": 243, "symmetry": "B", "area_percent_of_strongest": "<1", "kinetic_energy_and_motion": "Se 51%, Ga 48%; stretches Ga–Se"}, {"frequency_cm-1": 246, "symmetry": "E", "area_percent_of_strongest": "<1", "kinetic_energy_and_motion": "Ga 65%, Se 34%; stretches Ga–Se"}, {"frequency_cm-1": 252, "symmetry": "A", "area_percent_of_strongest": 1, "kinetic_energy_and_motion": "Ga 50%, Se 49%; stretches Ga–Se"}, {"frequency_cm-1": 256, "symmetry": "B", "area_percent_of_strongest": "<1", "kinetic_energy_and_motion": "Se 51%, Ga 48%; stretches Ga–Se"}, {"frequency_cm-1": 346, "symmetry": "B", "area_percent_of_strongest": "<1", "kinetic_energy_and_motion": "Al 80%, Se 19%; stretches Al–Se"}, {"frequency_cm-1": 351, "symmetry": "E", "area_percent_of_strongest": "<1", "kinetic_energy_and_motion": "Al 82%, Se 17%; stretches Al–Se"}, {"frequency_cm-1": 355, "symmetry": "E", "area_percent_of_strongest": "<1", "kinetic_energy_and_motion": "Al 82%, Se 16%; stretches Al–Se"}, {"frequency_cm-1": 358, "symmetry": "A", "area_percent_of_strongest": "<1", "kinetic_energy_and_motion": "Al 80%, Se 20%; stretches Al–Se"}], "optical_modes_by_where_symmetry_allows_them": {"Raman": "13A", "Raman and infrared": "16B + 20E"}, "mean_electronic_permittivity": 7.13}, "structure": {"cell": {"a": 6.013, "c": 32.902}, "sites": [["Ag", "2a", 0, 0, 0], ["Ag", "2c", 0, 0.5, 0.25], ["Ag", "4e", 0, 0, 0.3341], ["Ag", "4f", 0, 0.5, 0.5832], ["Ga", "2b", 0, 0, 0.5], ["Ga", "2d", 0, 0.5, 0.75], ["Ga", "4e", 0, 0, 0.1667], ["Al", "4f", 0, 0.5, 0.0832], ["Se", "8g", 0.2147, 0.2506, 0.1244], ["Se", "8g", 0.2151, 0.251, 0.4581], ["Se", "8g", 0.2182, 0.2505, 0.7918]], "relaxed_in": "r²SCAN", "starting_structure": "a guess, made by putting other elements into another crystal's structure, and relaxing or resizing it with learned potentials"}, "ground_state": {"method": "r²SCAN", "program": "dft", "energy_above_hull_meV_per_atom": 0, "magnetic_order": "none"}, "notes_on_the_results": {"notes": ["Its lines under 50 cm⁻¹ aren't counted among the strongest, in the shares or in the efficiencies. They lie close to the laser's own line, and their areas go nearly as the inverse square of an unsure frequency. As calculated, and in percent of the strongest line above 50 cm⁻¹, those areas are under 1 at 24, under 1 at 25, under 1 at 26, under 1 at 42, under 1 at 43, under 1 at 44, under 1 at 45, under 1 at 49 and under 1 at 49 cm⁻¹.", "In the vibration at 173 cm⁻¹, with the largest move of an atom taken as 0.1 Å, the first-order changes of length include +0.04 Å for Al–Se (2.40 Å long), +0.05 to +0.06 Å for Ga–Se (2.42 Å long) and −0.07 to −0.06 Å for Ag–Se (2.65 to 2.66 Å long).", "For the three strongest lines above 50 cm⁻¹, the sites with at least 15% of the kinetic energy are: Se3 (37%), Se2 (33%) and Se1 (30%) in the A line at 173 cm⁻¹; Se3 (40%) and Se1 (17%) in the E line at 153 cm⁻¹; Ag4 (45%) in the B line at 57 cm⁻¹. An element's sites are numbered in the structure's order.", "With a least direct gap of only 1.13 eV in r²SCAN, the Raman strengths are rough, and in our test a gap of 1.2 eV gave ZnO the wrong strongest line. They grow fast as a gap narrows, so any error in the gap shows in them, and a laser of 2.33 eV that is near the real gap, or above it, gives other strengths, by resonance.", "A separate calculation of its harmonic spectrum, by frozen waves, found no imaginary mode at its own wavevectors."]}, "run_times": {"this_property": ["r²SCAN DFPT Γ-point phonons, permittivity and Born charges with their ground state (24 atoms, 49 k-points, further k-points of its own for the field's response): 4.4 min on 16 vCPUs (AMD EPYC).", "r²SCAN DFPT Raman tensors and χ⁽²⁾ with their ground state (24 atoms, 4×4×4 k-mesh, 6×6×6 k-mesh for the density and further k-points of its own for the field's response): 1.7 h on 16 vCPUs (Intel Xeon).", "Together these used 28 vCPU-hours."]}}